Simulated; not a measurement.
{"formula": "CeEuTe4", "space_group": "P4mm", "property": "magnetic ground state among collinear orders", "method": {"name": "r²SCAN+rVV10", "program": "dft", "known_error": "On compounds of Ce, Yb and the actinides in our tests, it told rightly whether a magnet has a net moment or is an antiferromagnet in 29 of 41, and gave moments to 30 of 43 that have no magnetic order. Its competing phases and elements may have used any of our builds. Put on one zero, their energies agreed within 0.13 meV per atom in nine of ten, but about one magnetic run in fifty ended in another state."}, "notes": ["The moments are spins alone, and a site's is that within a sphere whose radius is about 0.4 of its atom's shortest bond.", "A label such as Te1 counts that element's sites, in the structure's order.", "The values with spin–orbit coupling rest on a further run, with no atom moved and the spins started along c. All the others leave it out. A small change in Ce's spin doesn't show that the coupling matters little.", "The polarisation is averaged over about 0.1 eV.", "Eu's filled 4f levels lie too high, and can add states of one spin at the Fermi level, so the polarisation may be far too large.", "r²SCAN leaves the 4f electron of trivalent Ce at the Fermi level, which can make an insulator a metal. A partly filled 4f shell has several states in r²SCAN, and a calculation can end in one that is up to 0.1 eV per atom above the lowest. r²SCAN puts Eu's filled 4f levels too high, which narrows the gap of a compound of divalent Eu or closes it, and its volume can be 5% too small.", "r²SCAN+rVV10 can give a metal moments that are too large, or that the real one lacks, and can choose the wrong order.", "The moment on Ce is the spin alone, without the orbital moment, which opposes the spin and is usually larger."], "structure": {"cell": {"a": 4.46, "c": 9.335}, "sites": [["Ce", "1a", 0, 0, 0], ["Eu", "1b", 0.5, 0.5, 0.4333], ["Te", "1a", 0, 0, 0.3486], ["Te", "1b", 0.5, 0.5, 0.0826], ["Te", "2c", 0.5, 0, 0.7231]], "relaxed_in": "r²SCAN+rVV10", "starting_structure": "a guess, made by putting other elements into another crystal's structure, and relaxing or resizing it with learned potentials"}, "values": {"magnetic_order": "ferromagnetic", "kind_of_order_is_decided_in_this_method": false, "net_moment_μB_per_formula_unit": 7.58, "magnetisation_T": 0.48, "site_moments_μB": {"Ce": 0.97, "Eu": 6.72, "Te1": -0.11, "Te2": -0.07}, "spin_polarisation_at_fermi_level_percent": 84, "with_spin_orbit": {"sizes_of_spin_moments_μB": {"Ce": 0.95, "Eu": 6.68}, "net_spin_moment_μB_per_formula_unit": 7.53}, "without_it_on_the_same_k_points": {"sizes_of_spin_moments_μB": {"Ce": 0.95, "Eu": 6.72}, "net_spin_moment_μB_per_formula_unit": 7.53}, "list_of_orders": null}, "ground_state": {"method": "r²SCAN+rVV10", "program": "dft", "energy_above_hull_meV_per_atom": 0}, "notes_on_the_results": {"notes": ["The magnetic order is undecided, since the states that were compared may fill their orbitals differently. The values are for the one that ends lowest. The pairs that Te bridges at over 140° are Ce–Te–Ce at 6.31 Å (153°); and Eu–Te–Eu at 6.31 Å (152°).", "This is the lowest state found from ten collinear starts. Another order may be as low or lower, so the one that is given isn't established.", "The rougher runs and the final ones disagree by far more than their k-points explain, so they probably reached different fillings of the orbitals. So the differences from parallel spins in rougher runs aren't couplings of the spins, and the order is in doubt.", "Two rougher runs on one structure, from the same starting spins, ended 37 meV per atom apart, probably in different states of the electrons, so the differences between the crystal's magnetic orders are in doubt."]}}